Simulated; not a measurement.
{"material": "Fm-3m NiSi₂(110) on P2₁/c ZnAs₂(100)", "family": "metals on semiconductors and insulators", "design": {"substrate": "ZnAs2", "film": "NiSi2", "fit": 1}, "method": "One abrupt interface between two stoichiometric slabs in vacuum, at 0 K, with the film strained to the substrate. Indices are on the axes of each space group's standard setting. Each crystal was relaxed beforehand in r²SCAN+rVV10 in VASP. The learned potential PET-MAD ranked its faces and endings, and with D3 chose the arrangement, and but for magnetic metals and some other magnets set the film's thinning and inner displacements and each slab's far face, which DFT holds as they are. r²SCAN+rVV10 in our DFT code (PAW, 480 eV, dipole correction) relaxed up to 6 Å on each side of the interface, and the same atoms of each slab alone, for up to three pairs of endings. The values are those of the pair with the highest work of separation less the cost of its two cuts, which is the potential's less what the bare slabs gain in DFT. Band edges are those of the unstrained bulk crystals in HSE06, plus any spin–orbit shift from r²SCAN in VASP, lined up by the atoms' potentials in each slab's middle, and followed to the interface along any field there.", "check_against_measurements": {"summary": "The barriers were compared with published measurements on 249 pairs, whatever face was measured and with a pair's two barriers related by its measured gap, and were 0.45 eV off for electrons and 0.53 for holes (root mean square), with the largest misses on wide gaps. Their differences between two substrates under one metal beat predicting none, though for electrons only narrowly without the gaps of over 5 eV, but those between two metals on one substrate didn't: they were 0.44 eV off against 0.38, though 70% of those measured at 0.2 eV or more had the right sign. The works were compared with those of 62 pairs, mostly from liquid drops on ceramics or glass and then raised by 28% (the median by which the solid metals' calculated surface energies exceed their liquids' measured surface tensions), and were 0.76 J/m² too high on average, most of all on nitrides, SiC and diamond, and their differences were worse than predicting none (1.04 against 0.54 J/m²). The dipole is unchecked. Where two metals' barriers were calculated to differ by 0.65 eV or more, the measured difference was typically a third of that, so a ranking of metals is the calculation's, and may not hold in real contacts. The 25 electron barriers that were calculated at 0.6 eV or less, with 1.5 eV or more for holes, were 0.5 eV too low on average. About a fifth of the library was added after this comparison: most of its magnets, ordered alloys and semimetals, every crystal of over 24 atoms, and those with Pr, Nd or a noble gas. Eleven electron barriers with those metals, seven of them Cr's, were then 0.77 eV off, or 0.43 without Cr on BN, which was 2.2 eV too low. Three more were stopped unfinished.", "properties": {"electron barrier": {"bar": "missed, with an error in a change of substrate of 0.63 eV, against a bar of 0.40 and 1.31 for predicting no change", "least_change_taken_as_resolved": "0.65 eV"}, "hole barrier": {"bar": "missed, with an error in a change of substrate of 0.80 eV, against a bar of 0.40 and 1.71 for predicting no change", "least_change_taken_as_resolved": "0.8 eV"}}, "failed": {"a barrier's change between two metals on one substrate": "an error of 0.44 eV, against a bar of 0.40 and 0.38 for predicting no change", "work of separation": "an error in a change of 1.04 J/m², against a bar of 0.45 and 0.54 for predicting no change"}}, "known_limit": "Against measurements of liquid metals on crystals with a gap, this method's works of separation did worse than predicting no change. They are those of ideal, clean faces, and can be many times the measured ones, above all on diamond, SiC and nitrides.", "warnings": ["Nothing tests how far the two crystals would react in time, or whether this interface could be grown. Other faces, endings or oxygen contents can give very different values."], "substrate": {"formula": "ZnAs2", "space_group": "P2_1/c", "lattice_lengths_A": [9.262, 7.651, 7.978], "face": "(100)", "cells_in_the_ending": 1, "outer_planes_before_relaxing": "Zn₂As₂, As₄ at 1.3 Å, Zn₂As₂ at 2.8 Å", "on_the_relaxed_bare_face": "each element's outermost atom lies at a depth of 0.0 Å for As and 0.5 Å for Zn", "hse06_gap_eV": 0.88, "r2scan_rvv10_gap_without_spin_orbit_coupling_eV": 0.49, "spin_orbit_coupling_included": true, "bare_ionisation_energy_eV": 4.61, "bare_electron_affinity_eV": 3.73}, "film": {"formula": "NiSi2", "space_group": "Fm-3m", "lattice_lengths_A": [5.375, 5.375, 5.375], "face": "(110)", "cells_in_the_ending": 1, "outer_planes_before_relaxing": "NiSi₂, NiSi₂ at 1.9 Å", "on_the_relaxed_bare_face": "each element's outermost atom lies at a depth of 0.0 Å for Si and 0.1 Å for Ni", "note": "The lattice lengths are the unstrained crystal's, and the bare levels the strained film's.", "bare_work_function_eV": 4.7}, "fit": "6 cells of NiSi₂(110) on 2 of ZnAs₂(100), with [1-10] along [010], in 122.1 Å² and 270 atoms; the film is strained by +0.7% and −1.0% in the plane and +0.4% along its normal", "values": {"electron_barrier_eV": 0.54, "hole_barrier_eV": 0.34, "work_of_separation_J_per_m2": 0.95, "shortest_distance_across_A": 2.33, "interface_dipole_eV": 0.42}, "standard_errors": {}, "definitions": {"electron_barrier_eV": "The substrate's conduction edge less the Fermi level.", "hole_barrier_eV": "The Fermi level less the substrate's valence edge.", "work_of_separation_J_per_m2": "The energy to part the interface into two relaxed slabs, with the film still strained.", "shortest_distance_across_A": "The shortest distance between an atom of the substrate and one of the film.", "interface_dipole_eV": "How far joining raises the film's levels against the substrate's, from where a common vacuum level puts them."}, "search": ["the learned potential PET-MAD, with D3's dispersion, relaxed 32 placings, and has a work of separation of 0.94 J/m² for this one", "ZnAs₂ ends, before relaxing and in one cell of its face, in Zn₂As₂, As₄ at 1.3 Å, Zn₂As₂ at 2.8 Å", "NiSi₂ ends, before relaxing and in one cell of its face, in NiSi₂, NiSi₂ at 1.9 Å"], "other_endings": [], "bonding": "shortest distance across 2.33 Å (Ni–As, the film's atom first); contacts within 1.17 times their covalent radii and 0.7 Å of both atoms' shortest: Ni–As 2.5 per nm² at 2.33–2.59 Å, Si–Zn 4.9 per nm² at 2.43–2.69 Å, Ni–Zn 2.5 per nm² at 2.44–2.49 Å, Si–As 2.5 per nm² at 2.47–2.63 Å", "structure": {"cell_A": [[7.651, 0.0, 0.0], [0.0, 15.955, 0.0], [0.0, 0.0, 51.84]], "symbols": "Zn Zn As As As As As As Zn Zn As As As As Zn Zn As As As As As As Zn Zn Zn Zn As As As As As As Zn Zn As As As As Zn Zn As As As As As As Zn Zn Zn Zn As As As As As As Zn Zn As As As As Zn Zn As As As As As As Zn Zn Zn Zn As As As As As As Zn Zn As As As As Zn Zn As As As As As As Zn Zn Zn Zn As As As As As As Zn Zn As As As As Zn Zn As As As As As As Zn Zn Zn Zn As As As As As As Zn Zn As As As As Zn Zn As As As As As As Zn Zn Ni Si Si Ni Si Si Ni Si Si Ni Si Si Ni Si Si Ni Si Si Ni Si Si Ni Si Si Ni Si Si Ni Si Si Ni Si Si Ni Si Si Ni Si Si Ni Si Si Ni Si Si Ni Si Si Ni Si Si Ni Si Si Ni Si Si Ni Si Si Ni Si Si Ni Si Si Ni Si Si Ni Si Si Ni Si Si Ni Si Si Ni Si Si Ni Si Si Ni Si Si Ni Si Si Ni Si Si Ni Si Si Ni Si Si Ni Si Si Ni Si Si Ni Si Si Ni Si Si Ni Si Si Ni Si Si Ni Si Si Ni Si Si Ni Si Si", "substrate_atoms": 144, "positions_from_the_learned_potential_A": [[4.9, 4.98, 7.06], [6.58, 0.99, 7.06], [4.22, 0.97, 6.51], [7.25, 4.96, 6.52], [3.85, 2.94, 7.94], [7.62, 6.94, 7.94], [3.89, 7.01, 8.0], [7.59, 3.02, 7.99], [1.9, 6.97, 9.4], [1.92, 2.98, 9.4], [5.69, 3.0, 9.55], [5.79, 6.99, 9.56], [1.95, 4.98, 10.74], [1.87, 0.99, 10.74], [5.75, 1.01, 10.91], [5.72, 4.99, 10.91], [3.74, 1.01, 12.3], [0.09, 5.0, 12.3], [3.77, 4.97, 12.34], [0.06, 0.98, 12.34], [3.25, 6.99, 13.63], [0.57, 3.0, 13.63], [3.05, 2.98, 13.66], [0.77, 6.97, 13.66], [4.6, 6.98, 15.66], [6.88, 2.99, 15.66], [4.4, 2.98, 15.69], [7.08, 6.96, 15.69], [3.88, 4.99, 16.98], [7.59, 1.01, 16.98], [3.91, 0.97, 17.02], [7.57, 4.96, 17.02], [1.91, 0.99, 18.45], [1.92, 4.98, 18.45], [5.7, 4.98, 18.57], [5.77, 0.99, 18.57], [1.95, 6.98, 19.79], [1.88, 2.99, 19.79], [5.74, 2.99, 19.92], [5.73, 6.98, 19.92], [3.74, 3.01, 21.34], [0.09, 7.0, 21.34], [3.77, 6.97, 21.38], [0.06, 2.98, 21.38], [3.25, 1.01, 22.67], [0.57, 5.0, 22.67], [3.05, 4.98, 22.7], [0.77, 0.99, 22.7], [4.6, 1.0, 24.71], [6.88, 4.99, 24.71], [4.4, 4.97, 24.74], [7.08, 0.98, 24.74], [3.88, 6.99, 26.03], [7.59, 3.0, 26.03], [3.91, 2.97, 26.07], [7.57, 6.96, 26.07], [1.91, 2.98, 27.45], [1.91, 6.95, 27.47], [5.7, 6.99, 27.61], [5.76, 3.0, 27.63], [1.97, 1.03, 28.84], [1.87, 4.95, 28.83], [5.65, 5.01, 28.94], [5.76, 1.01, 28.98], [3.7, 5.16, 30.43], [0.11, 1.09, 30.42], [3.81, 1.04, 30.38], [7.62, 4.9, 30.32], [4.14, 3.18, 31.84], [0.26, 6.88, 31.69], [2.8, 7.11, 31.85], [0.39, 3.04, 31.94], [4.9, 12.96, 7.06], [6.58, 8.97, 7.06], [4.22, 8.95, 6.51], [7.25, 12.94, 6.52], [3.85, 10.92, 7.94], [7.62, 14.91, 7.94], [3.89, 14.99, 8.0], [7.59, 11.0, 7.99], [1.9, 14.95, 9.4], [1.92, 10.96, 9.4], [5.69, 10.98, 9.55], [5.79, 14.97, 9.56], [1.95, 12.95, 10.74], [1.87, 8.96, 10.74], [5.75, 8.99, 10.91], [5.72, 12.97, 10.91], [3.74, 8.99, 12.3], [0.09, 12.98, 12.3], [3.77, 12.95, 12.34], [0.06, 8.96, 12.34], [3.25, 14.96, 13.63], [0.57, 10.97, 13.63], [3.05, 10.96, 13.66], [0.77, 14.95, 13.66], [4.6, 14.96, 15.66], [6.88, 10.97, 15.66], [4.4, 10.95, 15.69], [7.08, 14.94, 15.69], [3.88, 12.97, 16.98], [7.59, 8.98, 16.98], [3.91, 8.95, 17.02], [7.57, 12.94, 17.02], [1.91, 8.97, 18.45], [1.92, 12.96, 18.45], [5.7, 12.96, 18.57], [5.77, 8.97, 18.57], [1.95, 14.96, 19.79], [1.88, 10.97, 19.79], [5.74, 10.97, 19.92], [5.73, 14.95, 19.92], [3.74, 10.99, 21.34], [0.09, 14.97, 21.34], [3.77, 14.94, 21.38], [0.06, 10.95, 21.38], [3.25, 8.98, 22.67], [0.57, 12.97, 22.67], [3.05, 12.96, 22.7], [0.77, 8.97, 22.7], [4.6, 8.98, 24.71], [6.88, 12.97, 24.71], [4.4, 12.95, 24.74], [7.08, 8.96, 24.74], [3.88, 14.97, 26.03], [7.59, 10.98, 26.03], [3.91, 10.95, 26.07], [7.57, 14.94, 26.07], [1.9, 10.97, 27.47], [1.92, 14.95, 27.5], [5.72, 14.97, 27.63], [5.78, 10.98, 27.62], [1.81, 8.95, 28.79], [1.95, 12.94, 28.87], [5.86, 12.97, 28.96], [5.67, 8.98, 28.93], [3.88, 12.93, 30.36], [7.6, 9.01, 30.38], [3.67, 8.84, 30.31], [0.12, 12.96, 30.48], [3.37, 10.87, 31.63], [0.86, 15.03, 31.63], [3.4, 14.95, 31.7], [0.71, 10.97, 31.8], [4.33, 15.31, 45.22], [6.24, 13.91, 45.33], [6.24, 11.39, 45.32], [6.24, 12.65, 43.27], [4.33, 11.33, 43.42], [4.33, 13.97, 43.42], [4.32, 15.31, 41.48], [6.24, 13.99, 41.47], [6.24, 11.3, 41.47], [6.24, 12.65, 39.59], [4.32, 11.32, 39.59], [4.33, 13.97, 39.59], [4.32, 15.32, 37.71], [6.24, 14.0, 37.72], [6.23, 11.28, 37.71], [6.22, 12.65, 35.92], [4.32, 11.34, 35.76], [4.32, 13.96, 35.81], [4.28, 15.26, 33.97], [6.16, 13.89, 33.88], [6.27, 11.44, 33.84], [4.33, 9.99, 45.22], [6.24, 8.59, 45.33], [6.24, 6.08, 45.32], [6.24, 7.33, 43.27], [4.33, 6.01, 43.42], [4.33, 8.65, 43.42], [4.32, 9.99, 41.48], [6.24, 8.67, 41.47], [6.24, 5.98, 41.47], [6.24, 7.33, 39.59], [4.32, 6.0, 39.59], [4.33, 8.65, 39.59], [4.32, 9.96, 37.67], [6.24, 8.65, 37.67], [6.24, 6.0, 37.67], [6.25, 7.32, 35.78], [4.35, 5.99, 35.78], [4.34, 8.7, 35.67], [4.3, 10.16, 33.82], [6.2, 8.72, 33.86], [6.38, 6.13, 33.67], [4.33, 4.67, 45.22], [6.24, 3.27, 45.33], [6.24, 0.76, 45.32], [6.24, 2.01, 43.27], [4.33, 0.69, 43.42], [4.33, 3.33, 43.42], [4.32, 4.67, 41.48], [6.24, 3.36, 41.47], [6.24, 0.66, 41.47], [6.24, 2.01, 39.59], [4.32, 0.68, 39.59], [4.33, 3.34, 39.59], [4.33, 4.67, 37.7], [6.24, 3.35, 37.69], [6.24, 0.66, 37.72], [6.24, 1.98, 35.89], [4.32, 0.67, 35.77], [4.36, 3.35, 35.74], [4.56, 4.69, 33.94], [6.35, 3.21, 33.86], [6.18, 0.7, 33.88], [0.5, 15.31, 45.22], [2.42, 13.91, 45.33], [2.42, 11.39, 45.32], [2.41, 12.65, 43.27], [0.5, 11.33, 43.42], [0.5, 13.97, 43.42], [0.5, 15.31, 41.48], [2.41, 13.99, 41.47], [2.41, 11.3, 41.47], [2.41, 12.65, 39.59], [0.5, 11.32, 39.59], [0.5, 13.97, 39.59], [0.51, 15.32, 37.69], [2.41, 14.01, 37.73], [2.41, 11.29, 37.71], [2.39, 12.66, 35.93], [0.47, 11.34, 35.85], [0.47, 13.97, 35.78], [0.41, 15.24, 33.9], [2.4, 13.89, 33.93], [2.31, 11.42, 33.93], [0.5, 9.99, 45.22], [2.42, 8.59, 45.33], [2.42, 6.08, 45.32], [2.41, 7.33, 43.27], [0.5, 6.01, 43.42], [0.5, 8.65, 43.42], [0.5, 9.99, 41.48], [2.41, 8.67, 41.47], [2.41, 5.98, 41.47], [2.41, 7.33, 39.59], [0.5, 6.0, 39.59], [0.5, 8.65, 39.59], [0.5, 9.97, 37.72], [2.41, 8.65, 37.69], [2.42, 5.99, 37.68], [2.43, 7.33, 35.83], [0.52, 5.97, 35.7], [0.5, 8.66, 35.77], [0.47, 10.05, 34.02], [2.42, 8.66, 33.89], [2.56, 5.9, 33.96], [0.5, 4.67, 45.22], [2.42, 3.27, 45.33], [2.42, 0.76, 45.32], [2.41, 2.01, 43.27], [0.5, 0.69, 43.42], [0.5, 3.33, 43.42], [0.5, 4.67, 41.48], [2.41, 3.36, 41.47], [2.41, 0.66, 41.47], [2.41, 2.01, 39.59], [0.5, 0.68, 39.59], [0.5, 3.34, 39.59], [0.5, 4.68, 37.7], [2.42, 3.35, 37.67], [2.42, 0.69, 37.68], [2.43, 2.03, 35.81], [0.5, 0.67, 35.73], [0.48, 3.31, 35.82], [0.66, 4.53, 33.94], [2.46, 3.14, 33.61], [2.39, 0.66, 33.89]], "relaxed_positions_A": [[4.9, 4.98, 7.06], [6.58, 0.99, 7.06], [4.22, 0.97, 6.51], [7.25, 4.96, 6.52], [3.85, 2.94, 7.94], [7.62, 6.94, 7.94], [3.89, 7.01, 8.0], [7.59, 3.02, 7.99], [1.9, 6.97, 9.4], [1.92, 2.98, 9.4], [5.69, 3.0, 9.55], [5.79, 6.99, 9.56], [1.95, 4.98, 10.74], [1.87, 0.99, 10.74], [5.75, 1.01, 10.91], [5.72, 4.99, 10.91], [3.74, 1.01, 12.3], [0.09, 5.0, 12.3], [3.77, 4.97, 12.34], [0.06, 0.98, 12.34], [3.25, 6.99, 13.63], [0.57, 3.0, 13.63], [3.05, 2.98, 13.66], [0.77, 6.97, 13.66], [4.6, 6.98, 15.66], [6.88, 2.99, 15.66], [4.4, 2.98, 15.69], [7.08, 6.96, 15.69], [3.88, 4.99, 16.98], [7.59, 1.01, 16.98], [3.91, 0.97, 17.02], [7.57, 4.96, 17.02], [1.91, 0.99, 18.45], [1.92, 4.98, 18.45], [5.7, 4.98, 18.57], [5.77, 0.99, 18.57], [1.95, 6.98, 19.79], [1.88, 2.99, 19.79], [5.74, 2.99, 19.92], [5.73, 6.98, 19.92], [3.74, 3.01, 21.34], [0.09, 7.0, 21.34], [3.77, 6.97, 21.38], [0.06, 2.98, 21.38], [3.25, 1.01, 22.67], [0.57, 5.0, 22.67], [3.05, 4.98, 22.7], [0.77, 0.99, 22.7], [4.6, 1.0, 24.71], [6.88, 4.99, 24.71], [4.4, 4.97, 24.74], [7.08, 0.98, 24.74], [3.88, 6.99, 26.03], [7.59, 3.0, 26.03], [3.91, 2.97, 26.07], [7.57, 6.96, 26.07], [1.92, 2.98, 27.47], [1.9, 6.95, 27.48], [5.71, 6.99, 27.59], [5.76, 3.0, 27.61], [2.03, 1.04, 28.9], [1.83, 4.95, 28.85], [5.63, 5.01, 28.93], [5.81, 1.01, 28.95], [3.66, 5.17, 30.4], [0.14, 1.08, 30.42], [3.89, 1.02, 30.43], [7.59, 4.88, 30.35], [4.15, 3.21, 31.84], [0.29, 6.85, 31.74], [2.85, 7.07, 31.87], [0.41, 3.02, 31.94], [4.9, 12.96, 7.06], [6.58, 8.97, 7.06], [4.22, 8.95, 6.51], [7.25, 12.94, 6.52], [3.85, 10.92, 7.94], [7.62, 14.91, 7.94], [3.89, 14.99, 8.0], [7.59, 11.0, 7.99], [1.9, 14.95, 9.4], [1.92, 10.96, 9.4], [5.69, 10.98, 9.55], [5.79, 14.97, 9.56], [1.95, 12.95, 10.74], [1.87, 8.96, 10.74], [5.75, 8.99, 10.91], [5.72, 12.97, 10.91], [3.74, 8.99, 12.3], [0.09, 12.98, 12.3], [3.77, 12.95, 12.34], [0.06, 8.96, 12.34], [3.25, 14.96, 13.63], [0.57, 10.97, 13.63], [3.05, 10.96, 13.66], [0.77, 14.95, 13.66], [4.6, 14.96, 15.66], [6.88, 10.97, 15.66], [4.4, 10.95, 15.69], [7.08, 14.94, 15.69], [3.88, 12.97, 16.98], [7.59, 8.98, 16.98], [3.91, 8.95, 17.02], [7.57, 12.94, 17.02], [1.91, 8.97, 18.45], [1.92, 12.96, 18.45], [5.7, 12.96, 18.57], [5.77, 8.97, 18.57], [1.95, 14.96, 19.79], [1.88, 10.97, 19.79], [5.74, 10.97, 19.92], [5.73, 14.95, 19.92], [3.74, 10.99, 21.34], [0.09, 14.97, 21.34], [3.77, 14.94, 21.38], [0.06, 10.95, 21.38], [3.25, 8.98, 22.67], [0.57, 12.97, 22.67], [3.05, 12.96, 22.7], [0.77, 8.97, 22.7], [4.6, 8.98, 24.71], [6.88, 12.97, 24.71], [4.4, 12.95, 24.74], [7.08, 8.96, 24.74], [3.88, 14.97, 26.03], [7.59, 10.98, 26.03], [3.91, 10.95, 26.07], [7.57, 14.94, 26.07], [1.91, 10.96, 27.51], [1.93, 14.96, 27.54], [5.72, 14.97, 27.61], [5.78, 10.97, 27.61], [1.82, 8.93, 28.85], [1.98, 12.94, 28.9], [5.88, 12.96, 28.94], [5.68, 8.97, 28.92], [3.92, 12.93, 30.37], [7.6, 9.0, 30.41], [3.7, 8.81, 30.34], [0.14, 12.95, 30.48], [3.4, 10.87, 31.66], [0.84, 15.02, 31.66], [3.38, 14.94, 31.7], [0.76, 10.95, 31.77], [4.31, 15.32, 45.24], [6.23, 13.91, 45.35], [6.23, 11.4, 45.35], [6.22, 12.66, 43.3], [4.31, 11.34, 43.45], [4.31, 13.98, 43.45], [4.31, 15.32, 41.5], [6.22, 14.0, 41.49], [6.22, 11.31, 41.5], [6.22, 12.65, 39.61], [4.31, 11.33, 39.61], [4.31, 13.98, 39.61], [4.3, 15.32, 37.75], [6.22, 14.01, 37.74], [6.22, 11.3, 37.73], [6.2, 12.66, 35.95], [4.28, 11.36, 35.78], [4.29, 13.97, 35.83], [4.25, 15.26, 34.0], [6.13, 13.9, 33.88], [6.22, 11.46, 33.85], [4.31, 10.0, 45.24], [6.23, 8.6, 45.35], [6.23, 6.08, 45.35], [6.22, 7.34, 43.3], [4.31, 6.02, 43.45], [4.31, 8.66, 43.45], [4.31, 10.0, 41.5], [6.22, 8.68, 41.49], [6.22, 5.99, 41.5], [6.22, 7.34, 39.61], [4.31, 6.01, 39.61], [4.31, 8.66, 39.61], [4.31, 9.96, 37.69], [6.23, 8.64, 37.67], [6.22, 6.01, 37.67], [6.23, 7.33, 35.78], [4.33, 6.0, 35.77], [4.31, 8.71, 35.66], [4.26, 10.19, 33.86], [6.16, 8.74, 33.8], [6.34, 6.12, 33.68], [4.31, 4.68, 45.24], [6.23, 3.28, 45.35], [6.23, 0.77, 45.35], [6.22, 2.02, 43.3], [4.31, 0.7, 43.45], [4.31, 3.34, 43.45], [4.31, 4.68, 41.5], [6.22, 3.36, 41.49], [6.22, 0.67, 41.5], [6.22, 2.02, 39.61], [4.31, 0.69, 39.61], [4.31, 3.35, 39.61], [4.31, 4.67, 37.73], [6.23, 3.36, 37.71], [6.22, 0.67, 37.73], [6.23, 1.97, 35.91], [4.31, 0.67, 35.79], [4.35, 3.34, 35.77], [4.49, 4.66, 33.96], [6.31, 3.2, 33.87], [6.15, 0.69, 33.87], [0.49, 15.32, 45.24], [2.4, 13.91, 45.35], [2.4, 11.4, 45.35], [2.4, 12.66, 43.3], [0.49, 11.34, 43.45], [0.49, 13.98, 43.45], [0.48, 15.32, 41.5], [2.4, 14.0, 41.49], [2.4, 11.31, 41.5], [2.4, 12.65, 39.61], [0.48, 11.33, 39.61], [0.49, 13.98, 39.61], [0.49, 15.33, 37.72], [2.39, 14.01, 37.75], [2.4, 11.3, 37.73], [2.36, 12.67, 35.96], [0.44, 11.35, 35.86], [0.44, 13.98, 35.8], [0.39, 15.25, 33.94], [2.36, 13.9, 33.93], [2.28, 11.45, 33.93], [0.49, 10.0, 45.24], [2.4, 8.6, 45.35], [2.4, 6.08, 45.35], [2.4, 7.34, 43.3], [0.49, 6.02, 43.45], [0.49, 8.66, 43.45], [0.48, 10.0, 41.5], [2.4, 8.68, 41.49], [2.4, 5.99, 41.5], [2.4, 7.34, 39.61], [0.48, 6.01, 39.61], [0.49, 8.66, 39.61], [0.48, 9.98, 37.75], [2.39, 8.65, 37.69], [2.4, 6.01, 37.69], [2.39, 7.33, 35.83], [0.48, 5.97, 35.68], [0.48, 8.67, 35.77], [0.44, 10.08, 34.03], [2.39, 8.7, 33.9], [2.51, 5.89, 33.97], [0.49, 4.68, 45.24], [2.4, 3.28, 45.35], [2.4, 0.77, 45.35], [2.4, 2.02, 43.3], [0.49, 0.7, 43.45], [0.49, 3.34, 43.45], [0.48, 4.68, 41.5], [2.4, 3.36, 41.49], [2.4, 0.67, 41.5], [2.4, 2.02, 39.61], [0.48, 0.69, 39.61], [0.49, 3.35, 39.61], [0.48, 4.7, 37.72], [2.4, 3.36, 37.68], [2.4, 0.7, 37.69], [2.42, 2.04, 35.82], [0.49, 0.67, 35.74], [0.47, 3.31, 35.83], [0.61, 4.5, 33.94], [2.45, 3.15, 33.64], [2.35, 0.66, 33.89]], "largest_force_eV_per_A": 0.019}, "run_times": ["structure search with the learned potential PET-MAD and D3 (270 atoms): 568 s on 16 vCPUs (AMD EPYC).", "r²SCAN+rVV10 potentials and edges of a bulk crystal in our DFT code (24 atoms): 14 s on 16 vCPUs (AMD EPYC).", "HSE06 band edges of a bulk crystal in our DFT code (24 atoms): 10 s on 60 vCPUs (AMD EPYC).", "r²SCAN+rVV10 relaxation of a slab in our DFT code, 3 runs (126 to 270 atoms): 138 to 1,599 s each on 16 vCPUs (AMD EPYC, Intel Xeon).", "r²SCAN+rVV10 single point of a slab in our DFT code (270 atoms): 528 s on 60 vCPUs (Intel Xeon).", "r²SCAN+rVV10 single point of a slab in our DFT code, 2 runs (126 to 144 atoms): 192 to 209 s each on 16 vCPUs (Intel Xeon)."]}